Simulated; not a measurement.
{"series": "Adsorption of the compounds M(NMe2)4 on TiN(111), with a full layer of NH in the places of the next N", "what_changes": "the central atom M", "about": "These values are gathered from the members' own records, and the series may have further members that aren't given here. A pair of members is compared in the methods that have both. The methods disagree on it if two put it in opposite orders, each by more than any stated margin, and it's otherwise too close to tell if one is within that margin. Signs are counted likewise. A percentage is null where the mean size is within the margin. Agreement between methods doesn't show that they're right.", "quantities": [{"quantity": "adsorption energy, in eV", "methods_and_checks": ["Plane-wave PAW DFT, with one adsorbate in a periodic slab's cell. A learned potential proposed the poses, r²SCAN+rVV10 relaxed the best, and the other functionals took its lowest structure, which they relaxed again on metals and left as it was elsewhere, so another form may be lower in them. Each value is for the lowest structure found in which the adsorbate stays whole, counted from the clean slab and the free adsorbate, and is negative for binding. A member that reacted in every start, or in effect in its lowest structure, is missing. Reactions weren't searched for and no barrier was calculated, so a member with no remark on a lower product may be only metastable too. Members can also differ in their cell, as each one's coverage shows, and unlike surfaces in their slab's thickness and in how fully they're ended."], "members": [{"member": "Zr(NMe2)4", "note": "0.7 per nm²; hydrogen-bonded; its class is unchecked against measurements", "r²SCAN+rVV10": -0.9, "rev-vdW-DF2": -0.75, "vdW-DF2": -0.77}, {"member": "Mo(NMe2)4", "note": "1.1 per nm²; no bond to the surface; its class is unchecked against measurements", "r²SCAN+rVV10": -0.75, "rev-vdW-DF2": -0.64, "vdW-DF2": -0.67}, {"member": "Sn(NMe2)4", "note": "1.1 per nm²; hydrogen-bonded; its class is unchecked against measurements", "r²SCAN+rVV10": -0.88, "rev-vdW-DF2": -0.76, "vdW-DF2": -0.8}, {"member": "Hf(NMe2)4", "note": "0.7 per nm²; no bond to the surface; its class is unchecked against measurements", "r²SCAN+rVV10": -0.87, "rev-vdW-DF2": -0.71, "vdW-DF2": -0.73}], "agreement": {"margin": 0.05, "all methods": {"on_each_member's_sign": {"agree": 4, "disagree": 0}, "on_each_pair's_order": {"agree": 3, "disagree": 0, "too_close_to_tell": 3}}, "rev-vdW-DF2 against r²SCAN+rVV10": {"on_each_member's_sign": {"agree": 4, "disagree": 0}, "on_each_pair's_order": {"agree": 3, "disagree": 0, "too_close_to_tell": 3}, "mean_difference": 0.135, "mean_absolute_difference_as_percent_of_the_mean_size": 15.9, "mean_absolute_difference_in_changes_between_members_as_percent_of_their_mean_size": 39.1}, "vdW-DF2 against r²SCAN+rVV10": {"on_each_member's_sign": {"agree": 4, "disagree": 0}, "on_each_pair's_order": {"agree": 3, "disagree": 0, "too_close_to_tell": 3}, "mean_difference": 0.107, "mean_absolute_difference_as_percent_of_the_mean_size": 12.6, "mean_absolute_difference_in_changes_between_members_as_percent_of_their_mean_size": 50.0}}}]}